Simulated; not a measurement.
{"material": "R-3m Sb(0001) on Pnma LaFeO₃(110)", "family": "metals on semiconductors and insulators", "design": {"substrate": "LaFeO3", "film": "Sb", "fit": 1}, "method": "One abrupt interface between two stoichiometric slabs in vacuum, at 0 K, with the film strained to the substrate. Indices are on the axes of each space group's standard setting. Each crystal was relaxed beforehand in r²SCAN+rVV10 in VASP. The learned potential PET-MAD ranked its faces and endings, and with D3 chose the arrangement, and but for magnetic metals and some other magnets set the film's thinning and inner displacements and each slab's far face, which DFT holds as they are. r²SCAN+rVV10 in our DFT code (PAW, 480 eV, dipole correction) relaxed up to 6 Å on each side of the interface, and the same atoms of each slab alone, for up to three pairs of endings. The values are those of the pair with the highest work of separation less the cost of its two cuts, which is the potential's less what the bare slabs gain in DFT. Band edges are those of the unstrained bulk crystals in HSE06, plus any spin–orbit shift from r²SCAN in VASP, lined up by the atoms' potentials in each slab's middle, and followed to the interface along any field there.", "check_against_measurements": {"summary": "The barriers were compared with published measurements on 249 pairs, whatever face was measured and with a pair's two barriers related by its measured gap, and were 0.45 eV off for electrons and 0.53 for holes (root mean square), with the largest misses on wide gaps. Their differences between two substrates under one metal beat predicting none, though for electrons only narrowly without the gaps of over 5 eV, but those between two metals on one substrate didn't: they were 0.44 eV off against 0.38, though 70% of those measured at 0.2 eV or more had the right sign. The works were compared with those of 62 pairs, mostly from liquid drops on ceramics or glass and then raised by 28% (the median by which the solid metals' calculated surface energies exceed their liquids' measured surface tensions), and were 0.76 J/m² too high on average, most of all on nitrides, SiC and diamond, and their differences were worse than predicting none (1.04 against 0.54 J/m²). The dipole is unchecked. Where two metals' barriers were calculated to differ by 0.65 eV or more, the measured difference was typically a third of that, so a ranking of metals is the calculation's, and may not hold in real contacts. The 25 electron barriers that were calculated at 0.6 eV or less, with 1.5 eV or more for holes, were 0.5 eV too low on average. About a fifth of the library was added after this comparison: most of its magnets, ordered alloys and semimetals, every crystal of over 24 atoms, and those with Pr, Nd or a noble gas. Eleven electron barriers with those metals, seven of them Cr's, were then 0.77 eV off, or 0.43 without Cr on BN, which was 2.2 eV too low. Three more were stopped unfinished.", "properties": {"electron barrier": {"bar": "missed, with an error in a change of substrate of 0.63 eV, against a bar of 0.40 and 1.31 for predicting no change", "least_change_taken_as_resolved": "0.65 eV"}, "hole barrier": {"bar": "missed, with an error in a change of substrate of 0.80 eV, against a bar of 0.40 and 1.71 for predicting no change", "least_change_taken_as_resolved": "0.8 eV"}}, "failed": {"a barrier's change between two metals on one substrate": "an error of 0.44 eV, against a bar of 0.40 and 0.38 for predicting no change", "work of separation": "an error in a change of 1.04 J/m², against a bar of 0.45 and 0.54 for predicting no change"}}, "known_limit": "Against measurements of liquid metals on crystals with a gap, this method's works of separation did worse than predicting no change. They are those of ideal, clean faces, and can be many times the measured ones, above all on diamond, SiC and nitrides.", "warnings": ["HSE06 can miss a magnet's gap by over 1 eV. It makes those of iron(III)'s and chromium(III)'s oxides too wide, and those of manganese(II)'s compounds too narrow.", "Nothing tests how far the two crystals would react in time, or whether this interface could be grown. Other faces, endings or oxygen contents can give very different values."], "caution": "Some of these results are doubtful; see the notes after them.", "substrate": {"formula": "LaFeO3", "space_group": "Pnma", "lattice_lengths_A": [5.544, 7.82, 5.533], "face": "(110)", "cells_in_the_ending": 1, "outer_planes_before_relaxing": "LaO₂, O at 0.4 Å, Fe₂ at 1.2 Å, LaO₃ at 2.2 Å (the cut goes through a plane of La₂O₅, and leaves it partly filled, with LaO₂)", "on_the_relaxed_bare_face": "each element's outermost atom lies at a depth of 0.0 Å for O, 0.1 Å for La and 1.0 Å for Fe", "space_group_note": "The group is that without the spins. The cell was relaxed in a magnetic order of lower symmetry.", "hse06_gap_eV": 3.66, "r2scan_rvv10_gap_without_spin_orbit_coupling_eV": 1.7, "spin_orbit_coupling_included": false, "bare_ionisation_energy_eV": 6.02, "bare_electron_affinity_eV": 2.36}, "film": {"formula": "Sb", "space_group": "R-3m", "lattice_lengths_A": [4.33, 4.33, 11.337], "face": "(0001)", "cells_in_the_ending": 1, "outer_planes_before_relaxing": "Sb, Sb at 1.5 Å", "note": "The lattice lengths are the unstrained crystal's, and the bare levels the strained film's.", "bare_work_function_eV": 4.02}, "fit": "7 cells of Sb(0001) on 2 of LaFeO₃(110), with [5-4-10] along [001], in 106.1 Å² and 216 atoms; the film is strained by −3.4% and −3.4% in the plane and +4.7% along its normal", "values": {"electron_barrier_eV": 1.23, "hole_barrier_eV": 2.43, "work_of_separation_J_per_m2": 0.33, "shortest_distance_across_A": 2.14, "interface_dipole_eV": 0.43}, "standard_errors": {}, "definitions": {"electron_barrier_eV": "The substrate's conduction edge less the Fermi level.", "hole_barrier_eV": "The Fermi level less the substrate's valence edge.", "work_of_separation_J_per_m2": "The energy to part the interface into two relaxed slabs, with the film still strained.", "shortest_distance_across_A": "The shortest distance between an atom of the substrate and one of the film.", "interface_dipole_eV": "How far joining raises the film's levels against the substrate's, from where a common vacuum level puts them."}, "search": ["the learned potential PET-MAD, with D3's dispersion, relaxed 96 placings of 3 pairs of endings, and has a work of separation of 0.37 J/m² for this one", "LaFeO₃ ends, before relaxing and in one cell of its face, in LaO₂, O at 0.4 Å, Fe₂ at 1.2 Å, LaO₃ at 2.2 Å (the cut goes through a plane of La₂O₅, and leaves it partly filled, with LaO₂)", "Sb ends, before relaxing and in one cell of its face, in Sb, Sb at 1.5 Å", "the potential has no spin, and was given Ga in place of Fe"], "other_endings": ["in the same DFT with LaFeO₃ ending in LaO₂, O at 0.5 Å, Fe₂ at 1.3 Å, LaO₃ at 2.3 Å (the cut goes through a plane of La₂O₅, and leaves it partly filled, with LaO₂), which ranks 0.03 J/m² behind: electron barrier 1.12 eV, hole barrier 2.54 eV, dipole +0.44 eV and work of separation 0.34 J/m², with a bare ionisation energy of 6.12 eV for LaFeO₃ and Sb–O nearest across (its joined cell's furthest atom, of O, moved 1.30 Å; less sure, for a rearranged joined cell)", "in the same DFT with LaFeO₃ ending in another arrangement of the same planes, which ranks 0.04 J/m² behind: electron barrier 1.35 eV, hole barrier 2.31 eV, dipole +0.55 eV and work of separation 0.33 J/m², with a bare ionisation energy of 5.78 eV for LaFeO₃ and Sb–O nearest across (its joined cell's furthest atom, of O, moved 0.90 Å)"], "bonding": "shortest distance across 2.14 Å (Sb–O, the film's atom first); contacts within 1.17 times their covalent radii and 0.7 Å of both atoms' shortest: Sb–O 0.9 per nm² at 2.14 Å, Sb–La 2.8 per nm² at 3.22–3.73 Å", "magnetism": ["bulk LaFeO₃ is antiferromagnetic, with 4.0 µB on Fe, which came lowest from 4 collinear starts in VASP's r²SCAN before it was relaxed, by 93 meV for each magnetic atom; longer and non-collinear orders weren't tried, and the real crystal's may differ", "in our DFT code's spheres, which differ from VASP's, its magnetic atoms nearest the interface have 3.2 to 3.6 µB on Fe, against 3.4 to 3.6 µB on Fe at the bare face; inside the slab they have 3.8 µB on Fe", "LaFeO₃'s cells are counted as magnetic ones, and its slab's moments needn't cancel", "LaFeO₃'s edges leave out spin–orbit coupling", "with spins started as in the bulk, the joined cell has −0.6 µB, and its parts 0.0"], "moments_of_the_structures_atoms_bohr_magnetons": [-0.2, -0.17, -0.01, -0.22, -3.39, -3.56, -0.09, -0.0, -0.08, -0.06, 0.05, -0.0, -0.0, -0.08, 3.73, 3.71, 0.01, -0.0, -0.0, -0.01, 0.01, -0.01, 0.0, -0.02, -3.75, -3.76, 0.0, -0.0, 0.01, 0.01, -0.0, 0.0, -0.0, 0.01, 3.78, 3.79, 0.0, 0.0, -0.0, -0.0, 0.01, 0.0, 0.0, -0.01, -3.78, -3.79, -0.0, 0.0, -0.01, -0.0, -0.01, -0.0, -0.0, 0.0, 3.77, 3.78, 0.03, -0.0, -0.01, -0.02, 0.01, 0.01, -0.0, -0.0, -3.74, -3.71, 0.02, 0.0, -0.02, -0.02, 0.06, 0.02, 0.0, 0.06, 3.21, 3.6, 0.22, 0.01, 0.17, 0.18, -0.2, -0.17, -0.01, -0.22, -3.39, -3.56, -0.09, -0.0, -0.08, -0.06, 0.05, -0.0, -0.0, -0.08, 3.73, 3.71, 0.01, -0.0, -0.0, -0.01, 0.01, -0.01, 0.0, -0.02, -3.75, -3.76, 0.0, -0.0, 0.01, 0.01, -0.0, 0.0, -0.0, 0.01, 3.78, 3.79, 0.0, 0.0, -0.0, -0.0, 0.0, 0.0, -0.0, -0.01, -3.78, -3.78, -0.0, -0.0, -0.0, 0.0, -0.01, 0.0, 0.0, 0.0, 3.78, 3.78, 0.04, -0.0, -0.0, -0.02, 0.0, 0.01, -0.0, -0.01, -3.75, -3.73, 0.09, 0.0, 0.03, -0.02, 0.08, 0.09, 0.0, -0.0, 3.39, 3.65, 0.14, 0.01, 0.19, 0.13, 0.0, -0.0, 0.0, -0.0, 0.0, -0.0, 0.01, -0.0, 0.0, -0.0, 0.0, -0.0, 0.0, -0.0, 0.0, -0.0, 0.0, -0.0, 0.0, -0.0, 0.0, -0.0, 0.0, 0.0, 0.0, -0.0, 0.0, -0.0, 0.0, -0.0, 0.0, -0.0, 0.0, 0.0, 0.0, -0.0, 0.0, -0.0, 0.01, 0.0, 0.0, -0.0, 0.0, -0.0, 0.0, -0.0, 0.01, -0.0, -0.0, -0.0, 0.0, -0.0, 0.0, -0.0, -0.0, 0.0], "structure": {"cell_A": [[-11.066, 0.0, 0.0], [-5.533, -9.585, 0.0], [0.0, 0.0, 48.0]], "symbols": "O O La O Fe Fe O La O O O O La O Fe Fe O La O O O O La O Fe Fe O La O O O O La O Fe Fe O La O O O O La O Fe Fe O La O O O O La O Fe Fe O La O O O O La O Fe Fe O La O O O O La O Fe Fe O La O O O O La O Fe Fe O La O O O O La O Fe Fe O La O O O O La O Fe Fe O La O O O O La O Fe Fe O La O O O O La O Fe Fe O La O O O O La O Fe Fe O La O O O O La O Fe Fe O La O O O O La O Fe Fe O La O O Sb Sb Sb Sb Sb Sb Sb Sb Sb Sb Sb Sb Sb Sb Sb Sb Sb Sb Sb Sb Sb Sb Sb Sb Sb Sb Sb Sb Sb Sb Sb Sb Sb Sb Sb Sb Sb Sb Sb Sb Sb Sb Sb Sb Sb Sb Sb Sb Sb Sb Sb Sb Sb Sb Sb Sb", "substrate_atoms": 160, "positions_from_the_learned_potential_A": [[-10.66, -4.57, 7.11], [-7.42, -2.66, 7.31], [-8.38, -4.73, 7.21], [-7.29, -6.89, 7.26], [-8.31, -7.86, 8.37], [-11.32, -3.22, 8.16], [-9.69, -8.98, 8.77], [-8.28, -1.5, 9.19], [-8.88, -6.3, 9.3], [-6.8, -4.37, 9.34], [-9.49, -3.56, 9.31], [-5.83, -1.66, 9.31], [-5.7, -6.46, 9.24], [-7.02, -8.63, 9.53], [-11.01, -9.55, 10.29], [-8.37, -4.75, 10.42], [-9.54, -0.87, 11.22], [-11.03, -3.06, 11.37], [-10.67, -7.9, 11.37], [-7.13, -5.92, 11.49], [-9.87, -5.18, 11.59], [-7.93, -3.17, 11.55], [-8.27, -8.06, 11.66], [-6.77, -0.63, 11.75], [-8.3, -1.57, 12.6], [-11.07, -6.36, 12.6], [-9.86, -2.52, 13.4], [-8.34, -4.67, 13.59], [-8.71, -9.52, 13.67], [-6.74, -7.52, 13.7], [-9.51, -6.8, 13.76], [-5.95, -4.81, 13.79], [-5.57, -0.07, 13.86], [-7.09, -2.22, 14.06], [-11.07, -3.17, 14.86], [-8.3, -7.97, 14.86], [-9.51, -4.12, 15.66], [-11.03, -6.27, 15.86], [-10.65, -1.53, 15.93], [-7.09, -9.13, 15.96], [-9.86, -8.41, 16.02], [-7.89, -6.42, 16.05], [-8.26, -1.67, 16.13], [-6.74, -3.83, 16.32], [-8.3, -4.78, 17.12], [-11.07, -9.57, 17.12], [-9.86, -5.73, 17.92], [-8.34, -7.88, 18.12], [-8.71, -3.14, 18.19], [-6.74, -1.14, 18.22], [-9.51, -0.43, 18.28], [-5.95, -8.02, 18.32], [-5.57, -3.28, 18.39], [-7.09, -5.43, 18.58], [-11.08, -6.39, 19.36], [-8.31, -1.6, 19.4], [-9.55, -7.34, 20.21], [-11.05, -9.48, 20.32], [-10.74, -4.8, 20.45], [-7.1, -2.78, 20.41], [-9.92, -2.04, 20.47], [-7.92, -0.06, 20.62], [-8.3, -4.89, 20.57], [-6.77, -7.08, 20.75], [-8.25, -7.97, 21.66], [-11.15, -3.2, 21.55], [-9.8, -8.91, 22.44], [-8.45, -1.48, 22.78], [-8.61, -6.31, 22.6], [-6.73, -4.43, 22.71], [-9.55, -3.6, 22.56], [-6.09, -1.67, 22.7], [-5.51, -6.49, 22.8], [-6.94, -8.57, 23.19], [-5.5, -0.11, 23.64], [-8.47, -4.71, 23.73], [-10.02, -1.0, 24.73], [-11.0, -3.25, 24.7], [-10.02, -5.31, 24.65], [-8.0, -3.17, 24.72], [-5.12, -4.57, 7.11], [-1.88, -2.66, 7.31], [-2.85, -4.73, 7.21], [-12.82, -6.89, 7.26], [-13.84, -7.86, 8.37], [-5.79, -3.22, 8.16], [-15.22, -8.98, 8.77], [-2.74, -1.5, 9.19], [-14.41, -6.3, 9.3], [-12.33, -4.37, 9.34], [-3.96, -3.56, 9.31], [-11.36, -1.66, 9.31], [-11.23, -6.46, 9.24], [-12.56, -8.63, 9.53], [-16.54, -9.55, 10.29], [-2.84, -4.75, 10.42], [-4.01, -0.87, 11.22], [-5.5, -3.06, 11.37], [-5.14, -7.9, 11.37], [-12.66, -5.92, 11.49], [-4.34, -5.18, 11.59], [-2.39, -3.17, 11.55], [-13.8, -8.06, 11.66], [-1.24, -0.63, 11.75], [-2.77, -1.57, 12.6], [-5.53, -6.36, 12.6], [-4.33, -2.52, 13.4], [-2.8, -4.67, 13.59], [-14.25, -9.52, 13.67], [-12.27, -7.52, 13.7], [-3.97, -6.8, 13.76], [-11.48, -4.81, 13.79], [-11.1, -0.07, 13.86], [-1.56, -2.22, 14.06], [-5.53, -3.17, 14.86], [-13.83, -7.97, 14.86], [-3.97, -4.12, 15.66], [-5.5, -6.27, 15.86], [-5.12, -1.53, 15.93], [-12.63, -9.13, 15.96], [-15.39, -8.41, 16.02], [-13.42, -6.42, 16.05], [-2.73, -1.67, 16.13], [-12.27, -3.83, 16.32], [-2.77, -4.78, 17.12], [-5.53, -9.57, 17.12], [-4.33, -5.73, 17.92], [-13.87, -7.88, 18.12], [-3.18, -3.14, 18.19], [-1.21, -1.14, 18.22], [-3.97, -0.43, 18.28], [-11.48, -8.02, 18.32], [-11.1, -3.28, 18.39], [-12.63, -5.43, 18.58], [-5.53, -6.38, 19.37], [-2.78, -1.59, 19.37], [-15.07, -7.32, 20.23], [-5.49, -9.47, 20.31], [-5.15, -4.78, 20.48], [-1.6, -2.76, 20.43], [-4.35, -2.04, 20.53], [-2.38, -0.04, 20.6], [-13.79, -4.9, 20.63], [-12.31, -7.1, 20.78], [-13.78, -8.0, 21.7], [-5.59, -3.21, 21.58], [-15.34, -8.9, 22.45], [-2.92, -1.46, 22.62], [-14.12, -6.33, 22.68], [-12.28, -4.37, 22.74], [-3.99, -3.58, 22.74], [-11.62, -1.66, 22.71], [-11.03, -6.46, 22.8], [-12.43, -8.59, 23.23], [-11.09, -0.07, 23.64], [-3.02, -4.82, 23.86], [-4.4, -1.11, 24.68], [-5.69, -3.21, 24.8], [-4.68, -5.33, 24.7], [-13.25, -3.9, 25.25], [-13.75, -6.05, 40.89], [-11.38, -6.5, 39.32], [-12.17, -4.23, 36.88], [-9.8, -4.68, 35.31], [-11.38, -6.51, 32.94], [-12.17, -4.23, 31.38], [-13.79, -6.07, 28.74], [-11.37, -6.52, 27.24], [-1.89, -1.94, 40.89], [-10.59, -2.4, 39.32], [-0.32, -0.12, 36.88], [-9.01, -0.57, 35.31], [-10.59, -2.4, 32.94], [-0.31, -0.12, 31.38], [-1.99, -1.93, 28.96], [-10.54, -2.37, 27.75], [-9.8, -4.68, 40.89], [-7.42, -5.14, 39.32], [-8.22, -2.86, 36.88], [-5.85, -3.31, 35.31], [-7.43, -5.14, 32.94], [-8.17, -2.87, 31.34], [-9.82, -4.8, 29.01], [-7.45, -5.15, 27.39], [-9.01, -0.57, 40.89], [-6.63, -1.03, 39.32], [-12.96, -8.34, 36.88], [-10.59, -8.79, 35.31], [-6.64, -1.03, 32.94], [-12.95, -8.32, 31.39], [-8.98, -0.4, 28.99], [-6.68, -1.02, 27.41], [-5.84, -3.31, 40.89], [-3.47, -3.77, 39.32], [-4.27, -1.49, 36.88], [-1.89, -1.94, 35.31], [-3.48, -3.77, 32.94], [-4.28, -1.48, 31.38], [-5.86, -3.32, 28.94], [-3.33, -3.76, 27.16], [-10.59, -8.79, 40.89], [-8.21, -9.24, 39.32], [-9.01, -6.97, 36.88], [-6.64, -7.42, 35.31], [-8.22, -9.25, 32.94], [-9.0, -6.98, 31.38], [-10.55, -8.78, 28.87], [-8.2, -9.26, 27.26], [-6.64, -7.42, 40.89], [-15.33, -7.87, 39.32], [-5.06, -5.6, 36.88], [-13.75, -6.05, 35.31], [-15.33, -7.88, 32.94], [-5.06, -5.59, 31.37], [-6.61, -7.46, 28.86], [-15.38, -7.9, 27.16]], "relaxed_positions_A": [[-10.66, -4.57, 7.11], [-7.42, -2.66, 7.31], [-8.38, -4.73, 7.21], [-7.29, -6.89, 7.26], [-8.31, -7.86, 8.37], [-11.32, -3.22, 8.16], [-9.69, -8.98, 8.77], [-8.28, -1.5, 9.19], [-8.88, -6.3, 9.3], [-6.8, -4.37, 9.34], [-9.49, -3.56, 9.31], [-5.83, -1.66, 9.31], [-5.7, -6.46, 9.24], [-7.02, -8.63, 9.53], [-11.01, -9.55, 10.29], [-8.37, -4.75, 10.42], [-9.54, -0.87, 11.22], [-11.03, -3.06, 11.37], [-10.67, -7.9, 11.37], [-7.13, -5.92, 11.49], [-9.87, -5.18, 11.59], [-7.93, -3.17, 11.55], [-8.27, -8.06, 11.66], [-6.77, -0.63, 11.75], [-8.3, -1.57, 12.6], [-11.07, -6.36, 12.6], [-9.86, -2.52, 13.4], [-8.34, -4.67, 13.59], [-8.71, -9.52, 13.67], [-6.74, -7.52, 13.7], [-9.51, -6.8, 13.76], [-5.95, -4.81, 13.79], [-5.57, -0.07, 13.86], [-7.09, -2.22, 14.06], [-11.07, -3.17, 14.86], [-8.3, -7.97, 14.86], [-9.51, -4.12, 15.66], [-11.03, -6.27, 15.86], [-10.65, -1.53, 15.93], [-7.09, -9.13, 15.96], [-9.86, -8.41, 16.02], [-7.89, -6.42, 16.05], [-8.26, -1.67, 16.13], [-6.74, -3.83, 16.32], [-8.3, -4.78, 17.12], [-11.07, -9.57, 17.12], [-9.86, -5.73, 17.92], [-8.34, -7.88, 18.12], [-8.71, -3.14, 18.19], [-6.74, -1.14, 18.22], [-9.51, -0.43, 18.28], [-5.95, -8.02, 18.32], [-5.57, -3.28, 18.39], [-7.09, -5.43, 18.58], [-11.06, -6.39, 19.38], [-8.31, -1.59, 19.43], [-9.5, -7.34, 20.2], [-11.05, -9.46, 20.36], [-10.71, -4.76, 20.45], [-7.1, -2.8, 20.44], [-9.93, -2.02, 20.51], [-7.89, -0.06, 20.64], [-8.29, -4.9, 20.6], [-6.72, -7.07, 20.81], [-8.23, -7.97, 21.74], [-11.14, -3.2, 21.58], [-9.84, -8.89, 22.47], [-8.43, -1.46, 22.83], [-8.64, -6.27, 22.61], [-6.69, -4.46, 22.77], [-9.53, -3.6, 22.62], [-6.09, -1.68, 22.77], [-5.5, -6.51, 22.87], [-6.99, -8.56, 23.22], [-5.53, -0.08, 23.79], [-8.46, -4.7, 23.81], [-10.0, -1.02, 24.75], [-11.0, -3.23, 24.74], [-10.03, -5.3, 24.71], [-7.98, -3.12, 24.73], [-5.12, -4.57, 7.11], [-1.88, -2.66, 7.31], [-2.85, -4.73, 7.21], [-12.82, -6.89, 7.26], [-13.84, -7.86, 8.37], [-5.79, -3.22, 8.16], [-15.22, -8.98, 8.77], [-2.74, -1.5, 9.19], [-14.41, -6.3, 9.3], [-12.33, -4.37, 9.34], [-3.96, -3.56, 9.31], [-11.36, -1.66, 9.31], [-11.23, -6.46, 9.24], [-12.56, -8.63, 9.53], [-16.54, -9.55, 10.29], [-2.84, -4.75, 10.42], [-4.01, -0.87, 11.22], [-5.5, -3.06, 11.37], [-5.14, -7.9, 11.37], [-12.66, -5.92, 11.49], [-4.34, -5.18, 11.59], [-2.39, -3.17, 11.55], [-13.8, -8.06, 11.66], [-1.24, -0.63, 11.75], [-2.77, -1.57, 12.6], [-5.53, -6.36, 12.6], [-4.33, -2.52, 13.4], [-2.8, -4.67, 13.59], [-14.25, -9.52, 13.67], [-12.27, -7.52, 13.7], [-3.97, -6.8, 13.76], [-11.48, -4.81, 13.79], [-11.1, -0.07, 13.86], [-1.56, -2.22, 14.06], [-5.53, -3.17, 14.86], [-13.83, -7.97, 14.86], [-3.97, -4.12, 15.66], [-5.5, -6.27, 15.86], [-5.12, -1.53, 15.93], [-12.63, -9.13, 15.96], [-15.39, -8.41, 16.02], [-13.42, -6.42, 16.05], [-2.73, -1.67, 16.13], [-12.27, -3.83, 16.32], [-2.77, -4.78, 17.12], [-5.53, -9.57, 17.12], [-4.33, -5.73, 17.92], [-13.87, -7.88, 18.12], [-3.18, -3.14, 18.19], [-1.21, -1.14, 18.22], [-3.97, -0.43, 18.28], [-11.48, -8.02, 18.32], [-11.1, -3.28, 18.39], [-12.63, -5.43, 18.58], [-5.52, -6.38, 19.39], [-2.77, -1.59, 19.4], [-15.03, -7.34, 20.22], [-5.49, -9.46, 20.32], [-5.11, -4.76, 20.47], [-1.6, -2.79, 20.45], [-4.36, -2.01, 20.55], [-2.35, -0.05, 20.62], [-13.78, -4.93, 20.65], [-12.26, -7.08, 20.83], [-13.75, -8.02, 21.77], [-5.59, -3.21, 21.61], [-15.39, -8.93, 22.48], [-2.96, -1.42, 22.67], [-14.17, -6.32, 22.68], [-12.26, -4.42, 22.81], [-3.95, -3.57, 22.79], [-11.66, -1.68, 22.8], [-11.02, -6.51, 22.87], [-12.5, -8.61, 23.21], [-11.12, -0.08, 23.7], [-2.97, -4.82, 23.9], [-4.34, -1.16, 24.69], [-5.67, -3.19, 24.79], [-4.62, -5.31, 24.75], [-13.19, -3.92, 25.39], [-13.77, -6.03, 40.91], [-11.4, -6.48, 39.33], [-12.19, -4.2, 36.89], [-9.82, -4.66, 35.32], [-11.4, -6.49, 32.96], [-12.19, -4.2, 31.4], [-13.77, -6.05, 28.77], [-11.37, -6.55, 27.26], [-1.91, -1.92, 40.91], [-10.61, -2.37, 39.33], [-0.34, -0.1, 36.89], [-9.03, -0.55, 35.32], [-10.61, -2.38, 32.96], [-0.34, -0.11, 31.4], [-2.02, -1.94, 29.0], [-10.55, -2.34, 27.81], [-9.82, -4.66, 40.91], [-7.45, -5.11, 39.33], [-8.24, -2.83, 36.89], [-5.87, -3.29, 35.32], [-7.45, -5.12, 32.96], [-8.2, -2.85, 31.33], [-9.82, -4.81, 29.0], [-7.43, -5.14, 27.43], [-9.03, -0.55, 40.91], [-6.66, -1.0, 39.33], [-12.98, -8.31, 36.89], [-10.61, -8.76, 35.32], [-6.66, -1.01, 32.96], [-12.97, -8.3, 31.41], [-8.96, -0.4, 29.06], [-6.68, -1.03, 27.45], [-5.87, -3.29, 40.91], [-3.49, -3.74, 39.33], [-4.29, -1.47, 36.89], [-1.91, -1.92, 35.32], [-3.5, -3.75, 32.96], [-4.3, -1.47, 31.4], [-5.85, -3.32, 29.03], [-3.32, -3.76, 27.15], [-10.61, -8.77, 40.91], [-8.24, -9.22, 39.33], [-9.03, -6.94, 36.89], [-6.66, -7.4, 35.32], [-8.24, -9.22, 32.96], [-9.02, -6.95, 31.4], [-10.54, -8.79, 28.87], [-8.18, -9.27, 27.27], [-6.66, -7.4, 40.91], [-15.35, -7.85, 39.33], [-5.08, -5.57, 36.89], [-13.77, -6.03, 35.32], [-15.35, -7.86, 32.96], [-5.09, -5.57, 31.39], [-6.61, -7.47, 28.89], [-15.35, -7.91, 27.23]], "largest_force_eV_per_A": 0.074}, "notes_on_the_results": {"warnings": ["LaFeO₃'s bare levels, and so the dipole, are those of its partly filled plane, and may be far from a real surface's. So may the line-up, where the crystals hardly bond.", "Sb has few states at its Fermi level, which its faces, strain or doping can therefore move, and it's calculated without spin–orbit coupling."]}, "run_times": ["structure search with the learned potential PET-MAD and D3 (216 atoms): 765 s on 16 vCPUs (Intel Xeon).", "r²SCAN+rVV10 potentials and edges of a bulk crystal in our DFT code (20 atoms): 11 s on 16 vCPUs (AMD EPYC).", "HSE06 band edges of a bulk crystal in our DFT code (20 atoms): 29 s on 16 vCPUs (AMD EPYC).", "r²SCAN+rVV10 relaxation of a slab in our DFT code, 2 runs (216 atoms): 2,101 to 2,590 s each on 60 vCPUs (Intel Xeon).", "r²SCAN+rVV10 single point of a slab in our DFT code, 6 runs (56 to 216 atoms): 19 to 1,071 s each on 16 vCPUs (AMD EPYC, Intel Xeon).", "r²SCAN+rVV10 relaxation of a slab in our DFT code, 5 runs (56 to 216 atoms): 44 to 2,839 s each on 16 vCPUs (Intel Xeon).", "r²SCAN+rVV10 single point of a slab in our DFT code (216 atoms): 512 s on 60 vCPUs (AMD EPYC).", "r²SCAN+rVV10 relaxation of a slab in our DFT code, with no result as it stopped with an error, 4 runs: 1,310 to 3,647 s each on 16 vCPUs (Intel Xeon).", "r²SCAN+rVV10 single point of a slab in our DFT code, with no result as it stopped with an error, 2 runs: 739 to 759 s each on 16 vCPUs (Intel Xeon)."]}